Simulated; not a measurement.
{"property": "local vibrational modes of a defect", "host": "orthorhombic Si₂N₂O", "formula": "Si2N2O", "defect": "C on a site of N paired with C on a site of N", "symbol": "C_N–C_N", "charge": "0", "space_group_of_the_host": "Cmc2_1", "series": ["Local modes of C on a site of N paired with another defect, in orthorhombic Si₂N₂O", "Local modes of C_N–C_N in orthorhombic Si₂N₂O, by charge", "Local modes of C_N–C_N(0) across hosts"], "method": "Every value is calculated by DFT, and not measured, in the plane-wave PAW program VASP 6.6.1, and is in the meta-GGA r²SCAN unless it's under another method's name. The cell has 80 sites, on the lattice of r²SCAN in our DFT code, with one mean-value k-point, a cutoff of 500 eV and the PAW files C_GW_new, N_GW_new, O_GW_new and Si. Each run began with a rough one in PBEsol. The form and spin that it starts from were the lowest at this charge in HSE06, in a search of many sites, shapes and spins in our DFT code, on an earlier build, in which this charge is stable for some Fermi levels. That leaves out states whose carrier spreads into the host's bands. Such a search misses a lower form in about 4% of cases. r²SCAN relaxed that start, and moved each light atom (C#1 and C#2) by ±0.02 Å along three axes. The other force constants began as the perfect supercell's in r²SCAN, with guessed springs for new bonds. Those that a local mode needs were then calculated, by further moves along it, until at least 95% of it lay along calculated moves. That analysis is by our own code. To compare methods, the screened hybrid HSE06 and the GGAs PBEsol and RPBE were each set to relax the defect in that cell, and to move one light atom there along its stiffest axis. All keep that one lattice. Each method's own would change its values. There is no dispersion term, spin–orbit coupling, temperature or zero-point expansion of the lattice.", "lab_check": "For modes of heavier atoms, r²SCAN passed a check against 45 measured lines in semiconductors, with none in an oxide. It found no mode for one. Its harmonic values of the rest were 2.0% off on average and 9% at worst, and its changes between defects in one host were 8% off, with the right sign in 269 of the 270 that were over 3%. HSE06 was about 2% off, and PBEsol and RPBE 3 to 4% too low. Over both H and heavier atoms, 45 isotope shifts were 4.6% off. Most of the measured lines were read in abstracts, reviews and tables, and no mode in a gap of the host's bands was among them.", "known_error": "In 95 defects in oxides, nitrides and other crystals with wide gaps, a cell of about twice this size changed local modes by 0.5% on average and 2.6% at most, but for one that relaxed otherwise. A 2×2×2 k-mesh changed those of about 120 defects by 0.2% on average and 3% at most. Harder PAW files at 950 eV changed 115 defects' modes by 0.5% on average and 7% at most. Moving every atom changed three defects' by at most 0.2%. A mode near a band's edge can count as local in one cell and not in another, and one can be missed if it's weakly localised, above all in a gap, or if it lies mostly on a displaced neighbour. Under 1,000 cm⁻¹ HSE06's values, which come from its forces, are now and then rough. ", "definitions": "A local mode here lies outside the perfect crystal's phonon bands (over 1% above their top, or in a gap and 2.5% clear of them), and has at least 30% of its kinetic energy on the light atoms and their neighbours. The defect's other atoms may have modes of their own, which are given apart, and only where they were calculated and lie over 2% above the bands. The point group is that of the atoms within about 3 Å of the defect, to 0.05 Å. Modes that it makes degenerate are given as one, at their mean, since the cell's shape and its k-points can split them, and can lower the point group too. Wavenumbers are harmonic unless they're called anharmonic, and are for each element's commonest isotope. Whether a mode shows in infrared absorption or Raman scattering isn't calculated. A light atom's force constants and own wavenumbers are with every other atom held, along its three principal axes, and aren't lines of a spectrum. Its quartiles are those of the wavenumbers among which its kinetic energy along that axis is shared once all atoms move. Inside the host's bands these are rough, since they rest mostly on the perfect crystal's force constants, and are no sharp lines. A small v is a vacancy.", "structure_in_r²SCAN": {"shape": "One C lies on a 3-fold site of N, with 3 Si at 1.80 to 1.81 Å. One C lies on a 3-fold site of N, with 3 Si at 1.80 to 1.82 Å. Those two atoms are 2.88 Å apart.", "point_group": "C1", "atoms_Å": {"C#1": "0.000 0.000 0.000", "C#2": "0.718 2.792 0.006", "Si#3": "1.051 -1.250 -0.764", "Si#4": "-0.296 -0.117 1.776", "Si#5": "1.055 2.626 1.772", "Si#6": "-0.351 1.576 -0.819", "Si#7": "1.099 4.382 -0.775"}, "largest_force_left_eV/Å": 0.009}, "electrons_in_r²SCAN": {"net_spin_μB": 2, "moments_in_the_atoms'_spheres_μB": {"C#1": 0.44, "C#2": 0.47}, "least_gap_within_one_spin_at_the_k_point_eV": 1.84, "energies_of_other_net_spins_above_it_unrelaxed_eV": {"0 μB, with every electron paired (opposed spins weren't tried, and may lie lower)": 0.53, "4 μB": 6.29}}, "top_of_the_host's_phonon_bands_in_r²SCAN": "1209 cm⁻¹, from the force constants of a perfect cell of 160 sites. Those lack the long-range field of the longest longitudinal optical waves, which may lie higher, or in a gap. Without that field a gap among the optical bands can also close, and a mode in it then isn't listed.", "local_modes": "In r²SCAN none was found about C#1 and C#2, whose motion is shared among the host's own modes, or only weakly localised.", "light_atoms_in_r²SCAN": [{"atom": "C#1", "neighbours_Å": {"Si#3": 1.803, "Si#4": 1.804, "Si#6": 1.81}, "principal_axes": [{"axis": "-0.48 0.85 0.23", "force_constant_eV/Å²": 37.1, "own_wavenumber_cm⁻¹": 916, "quartiles_cm⁻¹": [940, 990, 1010]}, {"axis": "0.13 0.32 -0.94", "force_constant_eV/Å²": 35.7, "own_wavenumber_cm⁻¹": 899, "quartiles_cm⁻¹": [930, 970, 990]}, {"axis": "0.87 0.43 0.26", "force_constant_eV/Å²": 8.58, "own_wavenumber_cm⁻¹": 441, "quartiles_cm⁻¹": [360, 440, 470]}]}, {"atom": "C#2", "neighbours_Å": {"Si#5": 1.805, "Si#7": 1.813, "Si#6": 1.817}, "principal_axes": [{"axis": "0.50 0.57 0.66", "force_constant_eV/Å²": 35.9, "own_wavenumber_cm⁻¹": 902, "quartiles_cm⁻¹": [930, 980, 990]}, {"axis": "0.13 0.70 -0.70", "force_constant_eV/Å²": 35.2, "own_wavenumber_cm⁻¹": 893, "quartiles_cm⁻¹": [910, 960, 990]}, {"axis": "0.86 -0.44 -0.27", "force_constant_eV/Å²": 8.29, "own_wavenumber_cm⁻¹": 433, "quartiles_cm⁻¹": [360, 430, 470]}]}], "own_wavenumber_of_C#1_along_its_stiffest_axis": {"by_method_cm⁻¹": {"r²SCAN": 916, "HSE06": 922, "PBEsol": 899, "RPBE": 895}, "methods'_range_as_%_of_their_mean": 2.9}, "bonds_by_method_Å": {"mean from C#1 to Si#3, Si#4 and Si#6": {"r²SCAN": 1.806, "HSE06": 1.807, "PBEsol": 1.806, "RPBE": 1.811}, "mean from C#2 to Si#5, Si#7 and Si#6": {"r²SCAN": 1.812, "HSE06": 1.812, "PBEsol": 1.813, "RPBE": 1.818}}, "host_crystal": {"primitive_cell_Å": ["0.0000 0.0000 4.8559", "4.4423 2.7505 0.0000", "-4.4423 2.7505 0.0000"], "supercell_matrices": {"80 sites": [[0, 2, 0], [1, -1, -2], [-2, 1, 0]]}}, "run_times": ["r²SCAN relaxation, force constants and local modes, in VASP, in the small cell (80 atoms): 1,589 s on 16 vCPUs (AMD EPYC).", "HSE06 relaxation and displacements, in VASP, in the small cell (80 atoms): 1,225 s on 32 vCPUs (AMD EPYC).", "PBEsol relaxation and displacements, in VASP, in the small cell (80 atoms): 322 s on 16 vCPUs (Intel Xeon).", "RPBE relaxation and displacements, in VASP, in the small cell (80 atoms): 324 s on 16 vCPUs (AMD EPYC).", "r²SCAN single point at another spin, in VASP, in the small cell, 2 runs (80 atoms): 77 to 137 s each on 16 vCPUs (Intel Xeon)."]}